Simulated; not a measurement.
{"formula": "RaCaSn", "space_group": "Pnma", "property": "orbital make-up of the electronic states", "method": {"name": "r²SCAN, with Löwdin's projections of the states", "program": "our DFT code", "known_error": "In our tests on 61 crystals, our DFT code and VASP agreed within 0.05 eV on a centre and 1 point on a share nine times in ten, but another choice of orbitals often changes a share by 10 to 60% of itself, and typically moves a centre by 0.1 eV, or by 0.3 for an early metal's d and 0.7 for a metal's p."}, "notes": ["Our DFT code projects the states on free atoms' orbitals, made orthogonal by Löwdin's method, and our own script averages over energy, so counts and shares are approximate.", "A shell's centre is the mean energy of the middle 80% of its filled states, over all its element's atoms, and its marks are the means around their 10% and 90% points. Its count includes its share of the bonds, so a formally empty shell has one too.", "Energies are from the valence-band top, and states are counted down to −17 eV. A shell may have gaps between its marks, so its centre is a mean and needn't be a level. Weight in a distant band can pull a mark far out, and the centre too.", "The shares of the highest filled and the lowest empty state are means over any states that are degenerate with them. Those within 0.3 eV can differ, since a flatter band nearby can outweigh that state.", "The rest of the states lies in shells that aren't named, such as most elements' outer s, or in no orbital, as between the atoms. Most metals' empty p shells aren't projected on, so their neighbours' counts and shares take in part of that weight.", "The empty d shells of Ra and Ca are projected on for the shares, and not for the counts.", "The d shells of Ra and Ca are wide enough to take in part of the neighbours' states, so their weight in the filled states can be too high.", "These states are calculated without spin–orbit coupling, which would split Sn 5p.", "The remaining notes are on the crystal's structure and ground state.", "Nearly all the compounds of Ra from which the hull is built are copies of like elements' compounds, so a missing competing phase is likelier than usual."], "structure": {"cell": {"a": 9.12, "b": 5.396, "c": 9.761}, "sites": [["Ra", "4c", 0.0212, 0.25, 0.1795], ["Ca", "4c", 0.1417, 0.25, 0.5718], ["Sn", "4c", 0.2827, 0.25, 0.8917]], "relaxed_in": "r²SCAN", "starting_structure": "a guess, made by putting other elements into another crystal's structure, with its cell estimated from like compounds, by learned potentials and a fit to DFT's volumes"}, "values": {"filled_shells": {"Sn 5s": {"electrons_per_atom": 1.7, "centre_eV": -6.22, "lower_mark_eV": -6.5, "upper_mark_eV": -5.4}, "Sn 5p": {"electrons_per_atom": 4.5, "centre_eV": -0.8, "lower_mark_eV": -1.9, "upper_mark_eV": -0.2}}, "shares_within_0.3_eV_of_the_valence_band_top_percent": {"Sn 5p": 65, "Ca 3d": 16, "Ra 6d": 14, "the rest": 5}, "shares_within_0.3_eV_of_the_conduction_band_bottom_percent": {"Ra 6d": 56, "Ca 3d": 21, "Sn 5p": 9, "the rest": 13}, "shares_of_the_highest_filled_state_percent": {"Sn 5p": 73, "Ca 3d": 16, "Ra 6d": 5, "the rest": 6}, "shares_of_the_lowest_empty_state_percent": {"Ra 6d": 57, "Ca 3d": 20, "Sn 5p": 7, "the rest": 16}}, "ground_state": {"method": "r²SCAN", "program": "our DFT code", "energy_above_hull_meV_per_atom": 0, "magnetic_order": "none"}, "notes_on_the_results": {"notes": ["The remaining notes are on the crystal's structure and ground state.", "At its size, the gap in r²SCAN is typically 20 to 40% too narrow, by our tests, and can be under half the real one."]}, "run_times": {"this_property": ["Our DFT code, r²SCAN single point with density of states, 2 runs (12 atoms, 72 k-points, 396-point k-mesh for the density of states): 28 to 68 s each on 16 vCPUs.", "Of these, the runs added for the analysis of the shells (methods run: r²SCAN) used 7.5 vCPU-minutes.", "Of these, the runs added for the analysis of the band edges (methods run: r²SCAN) used 18 vCPU-minutes.", "A calculation may also rest on runs that weren't added for it."]}}